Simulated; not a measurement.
{"material": "Im-3m Li(111) on R-3m YOF(0001)", "family": "metals on semiconductors and insulators", "design": {"substrate": "YOF", "film": "Li", "fit": 1}, "method": "One abrupt interface between two stoichiometric slabs in vacuum, at 0 K, with the film strained to the substrate. Indices are on the axes of each space group's standard setting. Each crystal was relaxed beforehand in r²SCAN+rVV10 in VASP. The learned potential PET-MAD ranked its faces and endings, and with D3 chose the arrangement, and but for magnetic metals and some other magnets set the film's thinning and inner displacements and each slab's far face, which DFT holds as they are. r²SCAN+rVV10 in our DFT code (PAW, 480 eV, dipole correction) relaxed up to 6 Å on each side of the interface, and the same atoms of each slab alone, for up to three pairs of endings. The values are those of the pair with the highest work of separation less the cost of its two cuts, which is the potential's less what the bare slabs gain in DFT. Band edges are those of the unstrained bulk crystals in HSE06, plus any spin–orbit shift from r²SCAN in VASP, lined up by the atoms' potentials in each slab's middle, and followed to the interface along any field there.", "check_against_measurements": {"summary": "The barriers were compared with published measurements on 249 pairs, whatever face was measured and with a pair's two barriers related by its measured gap, and were 0.45 eV off for electrons and 0.53 for holes (root mean square), with the largest misses on wide gaps. Their differences between two substrates under one metal beat predicting none, though for electrons only narrowly without the gaps of over 5 eV, but those between two metals on one substrate didn't: they were 0.44 eV off against 0.38, though 70% of those measured at 0.2 eV or more had the right sign. The works were compared with those of 62 pairs, mostly from liquid drops on ceramics or glass and then raised by 28% (the median by which the solid metals' calculated surface energies exceed their liquids' measured surface tensions), and were 0.76 J/m² too high on average, most of all on nitrides, SiC and diamond, and their differences were worse than predicting none (1.04 against 0.54 J/m²). The dipole is unchecked. Where two metals' barriers were calculated to differ by 0.65 eV or more, the measured difference was typically a third of that, so a ranking of metals is the calculation's, and may not hold in real contacts. The 25 electron barriers that were calculated at 0.6 eV or less, with 1.5 eV or more for holes, were 0.5 eV too low on average. About a fifth of the library was added after this comparison: most of its magnets, ordered alloys and semimetals, every crystal of over 24 atoms, and those with Pr, Nd or a noble gas. Eleven electron barriers with those metals, seven of them Cr's, were then 0.77 eV off, or 0.43 without Cr on BN, which was 2.2 eV too low. Three more were stopped unfinished.", "properties": {"electron barrier": {"bar": "missed, with an error in a change of substrate of 0.63 eV, against a bar of 0.40 and 1.31 for predicting no change", "least_change_taken_as_resolved": "0.65 eV"}, "hole barrier": {"bar": "missed, with an error in a change of substrate of 0.80 eV, against a bar of 0.40 and 1.71 for predicting no change", "least_change_taken_as_resolved": "0.8 eV"}}, "failed": {"a barrier's change between two metals on one substrate": "an error of 0.44 eV, against a bar of 0.40 and 0.38 for predicting no change", "work of separation": "an error in a change of 1.04 J/m², against a bar of 0.45 and 0.54 for predicting no change"}}, "known_limit": "Against measurements of liquid metals on crystals with a gap, this method's works of separation did worse than predicting no change. They are those of ideal, clean faces, and can be many times the measured ones, above all on diamond, SiC and nitrides. Our DFT code often warns that a k-mesh, which is shifted off Γ, lacks the crystal's symmetry. For 107 bulk crystals with that warning, the HSE06 gaps were within 0.1 eV of VASP's. Its effect on the slabs is untested.", "warnings": ["Nothing tests how far the two crystals would react in time, or whether this interface could be grown. Other faces, endings or oxygen contents can give very different values."], "substrate": {"formula": "YOF", "space_group": "R-3m", "lattice_lengths_A": [3.786, 3.786, 18.832], "face": "(0001)", "cells_in_the_ending": 1, "outer_planes_before_relaxing": "F, Y at 1.0 Å, O at 1.6 Å", "on_the_relaxed_bare_face": "each element's outermost atom lies at a depth of 0.0 Å for F, 1.1 Å for Y and 1.6 Å for O", "hse06_gap_eV": 6.66, "r2scan_rvv10_gap_without_spin_orbit_coupling_eV": 5.47, "spin_orbit_coupling_included": true, "bare_ionisation_energy_eV": 7.53, "bare_electron_affinity_eV": 0.87}, "film": {"formula": "Li", "space_group": "Im-3m", "lattice_lengths_A": [3.474, 3.474, 3.474], "face": "(111)", "cells_in_the_ending": 1, "outer_planes_before_relaxing": "Li, Li at 1.0 Å, Li at 2.0 Å", "note": "The lattice lengths are the unstrained crystal's, and the bare levels the strained film's.", "bare_work_function_eV": 2.89}, "fit": "4 cells of Li(111) on 7 of YOF(0001), with [01-1] along [41-50], in 86.9 Å² and 174 atoms; the film is strained by +1.9% and +1.9% in the plane and −0.7% along its normal", "values": {"electron_barrier_eV": 0.88, "hole_barrier_eV": 5.78, "work_of_separation_J_per_m2": 0.47, "shortest_distance_across_A": 1.86, "interface_dipole_eV": 1.14}, "standard_errors": {}, "definitions": {"electron_barrier_eV": "The substrate's conduction edge less the Fermi level.", "hole_barrier_eV": "The Fermi level less the substrate's valence edge.", "work_of_separation_J_per_m2": "The energy to part the interface into two relaxed slabs, with the film still strained.", "shortest_distance_across_A": "The shortest distance between an atom of the substrate and one of the film.", "interface_dipole_eV": "How far joining raises the film's levels against the substrate's, from where a common vacuum level puts them."}, "search": ["the learned potential PET-MAD, with D3's dispersion, relaxed 32 placings, and has a work of separation of 1.03 J/m² for this one", "YOF ends, before relaxing and in one cell of its face, in F, Y at 1.0 Å, O at 1.6 Å"], "other_endings": [], "bonding": "shortest distance across 1.86 Å (Li–F, the film's atom first); contacts within 1.17 times their covalent radii and 0.7 Å of both atoms' shortest: Li–F 11.5 per nm² at 1.86–2.01 Å", "structure": {"cell_A": [[-1.893, 9.836, 0.0], [-7.572, -6.558, 0.0], [0.0, 0.0, 43.2]], "symbols": "F Y O O Y F F Y O O Y F F Y O O Y F F Y O O Y F F Y O O Y F F Y O O Y F F Y O O Y F F Y O O Y F F Y O O Y F F Y O O Y F F Y O O Y F F Y O O Y F F Y O O Y F F Y O O Y F F Y O O Y F F Y O O Y F F Y O O Y F F Y O O Y F F Y O O Y F F Y O O Y F F Y O O Y F Li Li Li Li Li Li Li Li Li Li Li Li Li Li Li Li Li Li Li Li Li Li Li Li Li Li Li Li Li Li Li Li Li Li Li Li Li Li Li Li Li Li Li Li Li Li Li Li", "substrate_atoms": 126, "positions_from_the_learned_potential_A": [[-3.78, -2.18, 6.72], [-5.68, -1.09, 7.79], [-5.68, -3.28, 8.36], [-5.68, -1.09, 10.04], [-7.57, 0.0, 10.61], [-3.79, -2.19, 11.67], [-3.79, -0.0, 13.02], [-3.79, -2.19, 14.07], [-5.68, -1.09, 14.62], [-3.79, -2.19, 16.34], [-5.68, -1.09, 16.9], [-5.68, -3.28, 17.94], [-5.68, -1.09, 19.35], [-7.56, 0.02, 20.3], [-3.82, -2.21, 20.93], [-3.73, -0.07, 22.69], [-3.85, -2.24, 23.14], [-5.68, -1.09, 24.4], [-5.68, 1.1, 6.72], [-7.57, 2.19, 7.79], [-7.57, 0.0, 8.36], [-7.57, 2.19, 10.04], [-0.0, 0.0, 10.61], [-5.68, 1.09, 11.67], [-5.68, 3.28, 13.02], [-5.68, 1.09, 14.07], [-7.57, 2.19, 14.62], [-5.68, 1.09, 16.34], [-7.57, 2.19, 16.9], [-7.57, 0.0, 17.94], [-7.56, 2.19, 19.37], [-0.0, 0.0, 20.3], [-5.64, 1.08, 20.94], [-5.7, 3.24, 22.68], [-5.6, 1.06, 23.13], [-7.81, 2.6, 24.7], [-1.89, 1.1, 6.72], [-3.79, 2.19, 7.79], [-3.78, 0.0, 8.36], [-3.79, 2.19, 10.04], [-5.68, 3.28, 10.61], [-1.89, 1.09, 11.67], [-1.89, 3.28, 13.02], [-1.89, 1.09, 14.07], [-3.79, 2.19, 14.62], [-1.89, 1.09, 16.34], [-3.79, 2.19, 16.9], [-3.79, 0.0, 17.94], [-3.79, 2.2, 19.36], [-5.67, 3.28, 20.32], [-1.9, 1.1, 20.91], [-1.86, 3.28, 22.68], [-1.89, 1.1, 23.1], [-3.75, 2.15, 24.32], [-3.78, 4.38, 6.72], [-5.68, 5.46, 7.79], [-5.68, 3.28, 8.36], [-5.68, 5.47, 10.04], [-5.68, -3.28, 10.61], [-3.79, 4.37, 11.67], [-3.79, 6.56, 13.02], [-3.79, 4.37, 14.07], [-5.68, 5.46, 14.62], [-3.79, 4.37, 16.34], [-5.68, 5.46, 16.9], [-5.68, 3.28, 17.94], [-5.67, 5.46, 19.36], [-5.7, -3.28, 20.3], [-3.79, 4.37, 20.96], [-3.81, 6.59, 22.68], [-3.79, 4.37, 23.16], [-5.73, 5.45, 24.33], [-7.57, 4.38, 6.72], [-7.57, -4.37, 7.79], [-9.46, 3.28, 8.36], [-7.57, -4.37, 10.04], [-1.89, 3.28, 10.61], [-7.57, 4.37, 11.67], [-5.68, -3.28, 13.02], [-7.57, 4.37, 14.07], [-7.57, -4.37, 14.62], [-7.57, 4.37, 16.34], [-7.57, -4.37, 16.9], [-9.47, 3.28, 17.94], [-7.58, -4.36, 19.37], [-1.89, 3.29, 20.32], [-7.56, 4.38, 20.91], [-5.77, -3.3, 22.69], [-7.57, 4.36, 23.1], [-7.81, -4.78, 24.7], [-7.57, -2.18, 6.72], [-1.89, 5.46, 7.79], [-1.89, 3.28, 8.36], [-1.89, 5.47, 10.04], [-3.79, 6.56, 10.61], [-7.57, -2.19, 11.67], [-7.57, -0.0, 13.02], [-7.57, -2.19, 14.07], [-1.89, 5.46, 14.62], [-7.57, -2.19, 16.34], [-1.89, 5.46, 16.9], [-1.89, 3.28, 17.94], [-1.9, 5.46, 19.36], [-3.8, 6.55, 20.32], [-7.58, -2.14, 20.94], [-7.55, 0.08, 22.69], [-7.59, -2.1, 23.14], [-1.88, 5.51, 24.32], [-1.89, 7.65, 6.72], [-1.89, -1.09, 7.79], [-3.78, 6.56, 8.36], [-1.89, -1.09, 10.04], [-3.79, 0.0, 10.61], [-1.89, 7.65, 11.67], [-1.89, 9.84, 13.02], [-1.89, 7.65, 14.07], [-1.89, -1.09, 14.62], [-1.89, 7.65, 16.34], [-1.89, -1.09, 16.9], [-3.79, 6.56, 17.94], [-1.9, -1.1, 19.37], [-3.78, -0.01, 20.3], [-1.9, 7.64, 20.91], [-0.0, 0.0, 22.62], [-1.91, 7.65, 23.1], [-1.41, -1.09, 24.71], [-6.64, -3.81, 36.48], [-1.91, 2.2, 35.19], [-0.02, 0.0, 34.55], [-6.64, -3.82, 33.5], [-1.91, 2.19, 32.38], [-0.02, -0.0, 31.52], [-6.68, -3.87, 30.61], [-2.05, 2.17, 29.36], [-0.0, 0.0, 28.59], [-6.13, -3.88, 27.82], [-0.87, 2.42, 26.36], [-9.46, 3.28, 25.49], [-3.8, 4.38, 36.48], [-6.64, 3.84, 35.19], [-4.75, 1.64, 34.55], [-3.8, 4.38, 33.5], [-6.64, 3.83, 32.38], [-4.75, 1.64, 31.52], [-3.8, 4.37, 30.73], [-6.58, 3.96, 29.35], [-5.15, 1.65, 28.63], [-3.79, 4.37, 28.0], [-6.93, 2.81, 26.36], [-3.9, 2.26, 26.13], [-7.59, 1.11, 36.48], [-2.86, 7.11, 35.19], [-0.96, 4.92, 34.55], [-7.59, 1.1, 33.5], [-2.85, 7.11, 32.38], [-0.96, 4.92, 31.52], [-7.59, 1.15, 30.61], [-2.75, 6.99, 29.36], [-8.34, -2.0, 28.63], [-7.89, 0.7, 27.82], [-3.57, 7.87, 26.36], [-1.91, 5.33, 26.13], [-2.86, -0.53, 36.48], [-5.7, -1.08, 35.19], [-3.8, -3.27, 34.55], [-2.86, -0.54, 33.5], [-5.69, -1.09, 32.38], [-3.8, -3.28, 31.52], [-2.8, -0.57, 30.61], [-5.69, -1.1, 29.47], [-3.57, -2.93, 28.64], [-3.02, -0.08, 27.82], [-5.68, -1.08, 26.29], [-5.57, 5.52, 26.13]], "relaxed_positions_A": [[-3.78, -2.18, 6.72], [-5.68, -1.09, 7.79], [-5.68, -3.28, 8.36], [-5.68, -1.09, 10.04], [-7.57, 0.0, 10.61], [-3.79, -2.19, 11.67], [-3.79, 0.0, 13.02], [-3.79, -2.19, 14.07], [-5.68, -1.09, 14.62], [-3.79, -2.19, 16.34], [-5.68, -1.09, 16.9], [-5.68, -3.28, 17.94], [-5.68, -1.09, 19.29], [-7.55, 0.02, 20.35], [-3.83, -2.22, 20.93], [-3.72, -0.08, 22.65], [-3.87, -2.24, 23.21], [-5.68, -1.09, 24.22], [-5.68, 1.1, 6.72], [-7.57, 2.19, 7.79], [-7.57, 0.0, 8.36], [-7.57, 2.19, 10.04], [-0.0, 0.0, 10.61], [-5.68, 1.09, 11.67], [-5.68, 3.28, 13.02], [-5.68, 1.09, 14.07], [-7.57, 2.19, 14.62], [-5.68, 1.09, 16.34], [-7.57, 2.19, 16.9], [-7.57, 0.0, 17.94], [-7.55, 2.18, 19.31], [0.0, -0.0, 20.31], [-5.62, 1.07, 20.93], [-5.72, 3.22, 22.65], [-5.59, 1.05, 23.21], [-7.93, 2.55, 24.55], [-1.89, 1.1, 6.72], [-3.79, 2.19, 7.79], [-3.78, 0.0, 8.36], [-3.79, 2.19, 10.04], [-5.68, 3.28, 10.61], [-1.89, 1.09, 11.67], [-1.89, 3.28, 13.02], [-1.89, 1.09, 14.07], [-3.79, 2.19, 14.62], [-1.89, 1.09, 16.34], [-3.79, 2.19, 16.9], [-3.79, 0.0, 17.94], [-3.78, 2.21, 19.31], [-5.66, 3.27, 20.38], [-1.91, 1.1, 20.89], [-1.82, 3.27, 22.65], [-1.87, 1.08, 23.14], [-3.72, 2.14, 24.14], [-3.78, 4.38, 6.72], [-5.68, 5.46, 7.79], [-5.68, 3.28, 8.36], [-5.68, 5.47, 10.04], [-5.68, -3.28, 10.61], [-3.79, 4.37, 11.67], [-3.79, 6.56, 13.02], [-3.79, 4.37, 14.07], [-5.68, 5.46, 14.62], [-3.79, 4.37, 16.34], [-5.68, 5.46, 16.9], [-5.68, 3.28, 17.94], [-5.66, 5.45, 19.31], [-5.71, -3.28, 20.35], [-3.79, 4.37, 20.98], [-3.81, 6.62, 22.66], [-3.79, 4.37, 23.26], [-5.75, 5.43, 24.14], [-7.57, 4.38, 6.72], [-7.57, -4.37, 7.79], [-9.46, 3.28, 8.36], [-7.57, -4.37, 10.04], [-1.89, 3.28, 10.61], [-7.57, 4.37, 11.67], [-5.68, -3.28, 13.02], [-7.57, 4.37, 14.07], [-7.57, -4.37, 14.62], [-7.57, 4.37, 16.34], [-7.57, -4.37, 16.9], [-9.47, 3.28, 17.94], [-7.58, -4.36, 19.32], [-1.89, 3.3, 20.38], [-7.55, 4.38, 20.89], [-5.79, -3.3, 22.65], [-7.6, 4.36, 23.14], [-7.71, -4.86, 24.55], [-7.57, -2.18, 6.72], [-1.89, 5.46, 7.79], [-1.89, 3.28, 8.36], [-1.89, 5.47, 10.04], [-3.79, 6.56, 10.61], [-7.57, -2.19, 11.67], [-7.57, 0.0, 13.02], [-7.57, -2.19, 14.07], [-1.89, 5.46, 14.62], [-7.57, -2.19, 16.34], [-1.89, 5.46, 16.9], [-1.89, 3.28, 17.94], [-1.91, 5.45, 19.31], [-3.8, 6.55, 20.38], [-7.58, -2.13, 20.93], [-7.53, 0.1, 22.65], [-7.58, -2.09, 23.21], [-1.89, 5.54, 24.14], [-1.89, 7.65, 6.72], [-1.89, -1.09, 7.79], [-3.78, 6.56, 8.36], [-1.89, -1.09, 10.04], [-3.79, 0.0, 10.61], [-1.89, 7.65, 11.67], [-1.89, 9.84, 13.02], [-1.89, 7.65, 14.07], [-1.89, -1.09, 14.62], [-1.89, 7.65, 16.34], [-1.89, -1.09, 16.9], [-3.79, 6.56, 17.94], [-1.9, -1.11, 19.32], [-3.77, -0.03, 20.35], [-1.89, 7.63, 20.89], [0.0, -0.0, 22.5], [-1.89, 7.68, 23.14], [-1.4, -0.97, 24.55], [-6.63, -3.81, 36.45], [-1.9, 2.2, 35.17], [-0.01, 0.0, 34.52], [-6.63, -3.82, 33.48], [-1.9, 2.19, 32.36], [-0.01, -0.0, 31.49], [-6.7, -3.84, 30.56], [-2.05, 2.11, 29.29], [-0.01, -0.01, 28.53], [-6.07, -3.87, 27.68], [-0.8, 2.5, 26.26], [-9.47, 3.28, 25.56], [-3.79, 4.39, 36.45], [-6.63, 3.84, 35.17], [-4.74, 1.64, 34.52], [-3.79, 4.38, 33.48], [-6.63, 3.83, 32.36], [-4.74, 1.64, 31.49], [-3.8, 4.36, 30.6], [-6.62, 3.98, 29.3], [-5.15, 1.69, 28.52], [-3.79, 4.37, 27.77], [-6.9, 2.73, 26.26], [-3.86, 2.26, 25.99], [-7.58, 1.11, 36.45], [-2.85, 7.11, 35.17], [-0.95, 4.92, 34.52], [-7.58, 1.1, 33.48], [-2.85, 7.11, 32.36], [-0.95, 4.92, 31.49], [-7.55, 1.15, 30.56], [-2.7, 7.01, 29.3], [-8.35, -2.03, 28.5], [-7.87, 0.63, 27.67], [-3.66, 7.88, 26.26], [-1.92, 5.37, 25.98], [-2.85, -0.53, 36.45], [-5.69, -1.08, 35.17], [-3.79, -3.27, 34.52], [-2.85, -0.54, 33.48], [-5.68, -1.09, 32.36], [-3.79, -3.28, 31.49], [-2.79, -0.59, 30.55], [-5.68, -1.09, 29.42], [-3.53, -2.95, 28.51], [-3.09, -0.06, 27.68], [-5.68, -1.11, 26.2], [-5.58, 5.49, 25.99]], "largest_force_eV_per_A": 0.054}, "run_times": ["structure search with the learned potential PET-MAD and D3 (174 atoms): 384 s on 16 vCPUs (AMD EPYC).", "r²SCAN+rVV10 potentials and edges of a bulk crystal in our DFT code (6 atoms): 11 s on 16 vCPUs (AMD EPYC).", "HSE06 band edges of a bulk crystal in our DFT code (6 atoms): 9 s on 16 vCPUs (AMD EPYC).", "r²SCAN+rVV10 relaxation of a slab in our DFT code, 2 runs (126 to 174 atoms): 95 to 238 s each on 16 vCPUs (AMD EPYC).", "r²SCAN+rVV10 single point of a slab in our DFT code, 2 runs (126 to 174 atoms): 128 to 228 s each on 16 vCPUs (AMD EPYC).", "r²SCAN+rVV10 relaxation of a slab in our DFT code (48 atoms): 26 s on 16 vCPUs (AMD EPYC).", "r²SCAN+rVV10 single point of a slab in our DFT code (48 atoms): 42 s on 16 vCPUs (AMD EPYC)."]}